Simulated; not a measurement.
{"material": "amorphous Al₅₅Y₄₀Si₅ oxide", "family": "silicate, aluminate and oxynitride glasses", "design": {"Al": 55, "Mg": 0, "Sr": 0, "La": 0, "Y": 40, "Sc": 0, "Ta": 0, "Ti": 0, "nitrogen": 0}, "nominal_atomic_percent": {"Al": 21.78, "Y": 15.84, "Si": 1.98, "O": 60.4}, "method": "One small cell of this glass, which a learned potential quenched from the melt. r²SCAN in the DFT code relaxed the atoms without spin, in a cell whose volume the potential had set, and HSE06 was run on the result. A gap lies between a cell's highest filled and lowest empty levels at Γ, so tail and defect states count. The formation energy is from the elements' crystals and O₂ and N₂ molecules, with no correction. The quench is many orders of magnitude faster than any real melt's, and the glass has no hydrogen or pores, so a deposited film may be denser or lighter. This composition may crystallise or unmix when it is really melted.", "check_against_measurements": "None of these values has been checked against measurements.", "atoms_in_the_cell": {"Al": 17, "O": 49, "Si": 2, "Y": 13}, "shows_crystalline_order": false, "formation_energy_ev_per_atom": -3.392, "r2scan_gap_ev": 4.065, "hse06_gap_ev": 5.09, "relaxation": {"converged": true, "steps": 5, "energy_change_ev": -0.057, "largest_force_left_ev_per_angstrom": 0.033}, "structure_from_the_learned_potential": {"cubic_cell_side_angstrom": 10.127, "positions_angstrom": {"Al": [[0.115, 5.868, 10.112], [1.729, 7.346, 7.047], [7.096, 3.995, 4.209], [6.546, 3.227, 9.671], [1.742, 8.382, 9.857], [0.405, 0.973, 0.771], [3.306, 2.787, 8.05], [8.553, 1.424, 8.284], [6.657, 6.811, 4.897], [6.521, 6.726, 9.626], [3.443, 9.387, 5.109], [8.866, 3.527, 1.642], [8.091, 6.63, 2.127], [1.868, 1.216, 3.494], [0.637, 4.392, 7.219], [4.617, 7.43, 7.345], [4.561, 4.641, 6.033]], "O": [[7.776, 0.366, 2.662], [4.007, 5.777, 7.218], [8.953, 5.322, 1.192], [6.788, 7.297, 1.143], [7.637, 5.769, 3.598], [9.134, 0.79, 9.842], [6.193, 4.953, 9.463], [6.938, 2.315, 5.015], [8.746, 9.715, 4.968], [2.046, 0.373, 5.067], [0.26, 2.705, 1.196], [7.335, 0.14, 8.019], [1.717, 3.05, 7.431], [4.816, 0.355, 5.165], [3.556, 1.018, 8.023], [6.721, 8.353, 3.815], [0.974, 2.644, 3.943], [0.311, 7.607, 0.425], [5.657, 1.686, 9.582], [3.215, 8.344, 6.548], [1.172, 5.854, 6.316], [7.589, 2.917, 8.23], [9.376, 3.971, 6.136], [1.62, 5.162, 0.462], [3.686, 4.407, 4.493], [3.194, 8.502, 3.657], [9.851, 5.066, 8.576], [8.355, 6.709, 5.806], [0.511, 8.605, 7.209], [6.01, 7.707, 6.35], [4.622, 3.179, 6.964], [2.945, 8.177, 1.002], [2.253, 7.182, 8.696], [1.61, 0.101, 9.782], [5.008, 7.436, 9.093], [0.908, 0.217, 2.324], [7.469, 2.743, 0.954], [5.736, 3.774, 3.083], [1.12, 5.912, 3.162], [3.483, 3.277, 9.715], [5.178, 6.407, 3.806], [6.323, 4.937, 5.639], [9.058, 8.011, 2.834], [3.264, 1.85, 2.537], [7.86, 7.025, 8.585], [8.655, 3.547, 3.41], [3.91, 5.28, 1.873], [9.672, 1.278, 7.007], [5.217, 0.033, 1.651]], "Si": [[4.628, 4.98, 3.284], [8.105, 9.177, 3.583]], "Y": [[7.109, 0.379, 0.538], [3.551, 5.561, 9.703], [1.323, 7.99, 2.549], [9.217, 1.909, 4.918], [1.513, 0.476, 7.267], [5.69, 1.271, 6.99], [7.851, 5.094, 7.458], [3.704, 1.115, 0.338], [1.938, 4.021, 2.292], [9.781, 5.5, 4.608], [4.798, 8.023, 2.249], [5.502, 1.449, 3.421], [8.395, 8.536, 7.006]]}}, "structure_relaxed_by_dft": {"cubic_cell_side_angstrom": 10.127, "positions_angstrom": {"Al": [[0.107, 5.875, 10.107], [1.743, 7.332, 7.059], [7.087, 4.006, 4.207], [6.545, 3.228, 9.669], [1.725, 8.386, 9.862], [0.402, 0.977, 0.784], [3.311, 2.785, 8.049], [8.559, 1.414, 8.283], [6.658, 6.817, 4.9], [6.531, 6.721, 9.626], [3.456, 9.378, 5.108], [8.868, 3.527, 1.648], [8.092, 6.626, 2.126], [1.876, 1.225, 3.494], [0.638, 4.381, 7.221], [4.626, 7.419, 7.349], [4.558, 4.641, 6.028]], "O": [[7.764, 0.368, 2.661], [4.005, 5.771, 7.23], [8.95, 5.321, 1.188], [6.779, 7.282, 1.147], [7.645, 5.774, 3.606], [9.141, 0.793, 9.847], [6.206, 4.95, 9.439], [6.924, 2.314, 5.01], [8.751, 9.712, 4.953], [2.062, 0.372, 5.068], [0.267, 2.712, 1.211], [7.323, 0.138, 8.034], [1.72, 3.043, 7.442], [4.826, 0.357, 5.15], [3.572, 1.018, 8.023], [6.706, 8.37, 3.819], [0.974, 2.646, 3.943], [0.297, 7.615, 0.425], [5.657, 1.692, 9.596], [3.225, 8.351, 6.561], [1.168, 5.85, 6.325], [7.574, 2.892, 8.227], [9.376, 3.952, 6.147], [1.613, 5.163, 0.453], [3.691, 4.415, 4.474], [3.195, 8.504, 3.653], [9.853, 5.068, 8.571], [8.358, 6.708, 5.822], [0.528, 8.602, 7.219], [6.014, 7.701, 6.359], [4.625, 3.186, 6.97], [2.922, 8.168, 1.01], [2.253, 7.179, 8.714], [1.615, 0.108, 9.777], [5.024, 7.445, 9.096], [0.917, 0.219, 2.326], [7.478, 2.735, 0.945], [5.74, 3.785, 3.067], [1.102, 5.91, 3.155], [3.475, 3.275, 9.715], [5.182, 6.414, 3.803], [6.32, 4.94, 5.629], [9.046, 8.015, 2.839], [3.266, 1.852, 2.522], [7.872, 7.033, 8.594], [8.65, 3.543, 3.414], [3.908, 5.291, 1.872], [9.668, 1.248, 6.997], [5.212, 0.024, 1.628]], "Si": [[4.637, 4.991, 3.278], [8.089, 9.179, 3.581]], "Y": [[7.105, 0.373, 0.509], [3.538, 5.568, 9.72], [1.299, 8.001, 2.557], [9.215, 1.897, 4.901], [1.518, 0.475, 7.256], [5.706, 1.291, 6.979], [7.851, 5.099, 7.471], [3.703, 1.114, 0.333], [1.932, 4.045, 2.303], [9.773, 5.488, 4.62], [4.784, 8.024, 2.245], [5.506, 1.45, 3.409], [8.416, 8.534, 7.009]]}}, "run_times": ["a learned potential's quench at 7 K/ps in LAMMPS, 4 melts to a run, 4 runs (399 atoms): 2,610 to 3,578 s each on 4 vCPUs (AMD EPYC).", "a learned potential's quench of 6 small cells in LAMMPS (81 atoms): 342 s on 4 vCPUs (AMD EPYC).", "r²SCAN relaxation, 6 runs (78 to 81 atoms): 29 to 83 s each on 16 vCPUs (Intel Xeon).", "r²SCAN single point, 6 runs (78 to 81 atoms): 7 to 22 s each on 16 vCPUs (Intel Xeon).", "HSE06 single point, 6 runs (78 to 81 atoms): 17 to 30 s each on 16 vCPUs (Intel Xeon)."]}